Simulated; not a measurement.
{"material": "P-3m1 BaMg₂As₂(0001) on C2/m As₂Te₃(201)", "family": "junctions of semiconductors and insulators", "design": {"substrate": "As2Te3", "film": "BaMg2As2", "fit": 1}, "method": "One abrupt interface between two stoichiometric slabs in vacuum, at 0 K, with the film strained to the substrate. Indices are on the axes of each space group's standard setting. Each crystal was relaxed beforehand in r²SCAN+rVV10 in VASP. The learned potential PET-MAD ranked its faces and endings, and with D3 chose the arrangement, and but for magnetic metals and some other magnets set the film's thinning and inner displacements and each slab's far face, which DFT holds as they are. r²SCAN+rVV10 in our DFT code (PAW, 480 eV, dipole correction) relaxed up to 6 Å on each side of the interface, and the same atoms of each slab alone, for up to three pairs of endings. The values are those of the pair with the highest work of separation less the cost of its two cuts, which is the potential's less what the bare slabs gain in DFT. Band edges are those of the unstrained bulk crystals in HSE06, plus any spin–orbit shift from r²SCAN in VASP, lined up by the atoms' potentials in each slab's middle, and followed to the interface along any field there.", "check_against_measurements": {"summary": "The valence offsets were compared with published measurements on 103 pairs, whatever face was measured, and the conduction offsets on 40, many of them derived from measured gaps. They were 0.91 and 0.93 eV off (root mean square). Half of the valence offsets were within 0.38 eV, but 19 missed by over 1 eV, and the worst by 3.9 eV. Sorted afterwards, those with a face that is said to be made neutral by a partly filled plane, or with a warning of a field, did no better than predicting no change, and those with a gap of over 6 eV were about 1.2 eV off. The work and the dipole are unchecked. About a fifth of the library was added after this comparison: most of its magnets, ordered alloys and semimetals, every crystal of over 24 atoms, and those with Pr, Nd or a noble gas.", "properties": {"valence offset": {"bar": "missed, with a mean error in a change of 0.92 eV, against a bar of 0.35 and 1.76 for predicting no change", "least_change_taken_as_resolved": "0.95 eV"}, "conduction offset": {"bar": "missed, with a mean error in a change of 0.70 eV, against a bar of 0.35 and 1.42 for predicting no change", "least_change_taken_as_resolved": "0.95 eV"}}}, "known_limit": "Our DFT code often warns that a k-mesh, which is shifted off Γ, lacks the crystal's symmetry. For 107 bulk crystals with that warning, the HSE06 gaps were within 0.1 eV of VASP's. Its effect on the slabs is untested.", "warnings": ["Spin–orbit coupling may close or invert As₂Te₃'s gap, which these edges don't allow for, so they may be out by a few tenths of an eV.", "Nothing tests how far the two crystals would react in time, or whether this interface could be grown. Other faces, endings or oxygen contents can give very different values."], "substrate": {"formula": "As2Te3", "space_group": "C2/m", "lattice_lengths_A": [14.653, 4.022, 10.022], "face": "(201)", "cells_in_the_ending": 1, "outer_planes_before_relaxing": "Te, Te at 0.6 Å, AsTe at 1.3 Å, As at 1.9 Å", "on_the_relaxed_bare_face": "each element's outermost atom lies at a depth of 0.0 Å for Te and 1.4 Å for As", "hse06_gap_eV": 0.67, "r2scan_rvv10_gap_without_spin_orbit_coupling_eV": 0.57, "spin_orbit_coupling_included": true, "bare_ionisation_energy_eV": 4.98, "bare_electron_affinity_eV": 4.31}, "film": {"formula": "BaMg2As2", "space_group": "P-3m1", "lattice_lengths_A": [4.468, 4.468, 7.729], "face": "(0001)", "cells_in_the_ending": 1, "outer_planes_before_relaxing": "Mg, As at 0.8 Å, Ba at 2.9 Å", "on_the_relaxed_bare_face": "each element's outermost atom lies at a depth of 0.0 Å for Mg, 0.6 Å for As and 2.8 Å for Ba", "note": "The lattice lengths are the unstrained crystal's, and the bare levels the strained film's.", "hse06_gap_eV": 1.57, "r2scan_rvv10_gap_without_spin_orbit_coupling_eV": 1.4, "spin_orbit_coupling_included": true, "bare_ionisation_energy_eV": 4.23, "bare_electron_affinity_eV": 2.66}, "fit": "9 cells of BaMg₂As₂(0001) on 3 of As₂Te₃(201), with [4-510] along [010], in 155.4 Å² and 255 atoms; the film is strained by +3.0% and −3.0% in the plane and +0.2% along its normal", "values": {"valence_offset_eV": 0.36, "conduction_offset_eV": 1.27, "work_of_separation_J_per_m2": 0.38, "shortest_distance_across_A": 2.67, "interface_dipole_eV": -0.39, "alignment": "staggered (type II), with the lower conduction edge in As₂Te₃ and the higher valence edge in BaMg₂As₂"}, "standard_errors": {}, "definitions": {"valence_offset_eV": "The film's valence edge less the substrate's.", "conduction_offset_eV": "The film's conduction edge less the substrate's.", "work_of_separation_J_per_m2": "The energy to part the interface into two relaxed slabs, with the film still strained.", "shortest_distance_across_A": "The shortest distance between an atom of the substrate and one of the film.", "interface_dipole_eV": "How far joining raises the film's levels against the substrate's, from where a common vacuum level puts them."}, "search": ["the learned potential PET-MAD, with D3's dispersion, relaxed 32 placings, and has a work of separation of 0.47 J/m² for this one", "As₂Te₃ ends, before relaxing and in one cell of its face, in Te, Te at 0.6 Å, AsTe at 1.3 Å, As at 1.9 Å", "BaMg₂As₂ ends, before relaxing and in one cell of its face, in Mg, As at 0.8 Å, Ba at 2.9 Å"], "other_endings": [], "bonding": "shortest distance across 2.67 Å (As–Te, the film's atom first); contacts within 1.17 times their covalent radii and 0.7 Å of both atoms' shortest: As–Te 0.6 per nm² at 2.67 Å, Mg–Te 5.1 per nm² at 2.87–3.16 Å", "structure": {"cell_A": [[-12.065, 0.0, 0.0], [-2.011, -12.884, 0.0], [0.0, 0.0, 60.48]], "symbols": "Te Te As Te As As Te As Te Te Te Te As Te As As Te As Te Te Te Te As Te As As Te As Te Te Te Te As Te As As Te As Te Te Te Te As Te As As Te As Te Te Te Te As Te As As Te As Te Te Te Te As Te As As Te As Te Te Te Te As Te As As Te As Te Te Te Te As Te As As Te As Te Te Te Te As Te As As Te As Te Te Te Te As Te As As Te As Te Te Te Te As Te As As Te As Te Te Mg As Ba As Mg Mg As Ba As Mg Mg As Ba As Mg Mg As Ba As Mg Mg As Ba As Mg Mg As Ba As Mg Mg As Ba As Mg Mg As Ba As Mg Mg As Ba As Mg Mg As Ba As Mg Mg As Ba As Mg Mg As Ba As Mg Mg As Ba As Mg Mg As Ba As Mg Mg As Ba As Mg Mg As Ba As Mg Mg As Ba As Mg Mg As Ba As Mg Mg As Ba As Mg Mg As Ba As Mg Mg As Ba As Mg Mg As Ba As Mg Mg As Ba As Mg Mg As Ba As Mg Mg As Ba As Mg Mg As Ba As Mg Mg As Ba As Mg", "substrate_atoms": 120, "positions_from_the_learned_potential_A": [[-10.05, -12.17, 7.92], [-8.04, -8.79, 8.48], [-8.03, -1.55, 9.22], [-10.06, -5.15, 9.18], [-8.04, -11.18, 9.76], [-10.06, -8.05, 10.36], [-10.04, -1.14, 10.96], [-8.04, -4.76, 10.96], [-10.05, -10.43, 11.65], [-8.04, -7.06, 12.24], [-10.05, -3.83, 13.56], [-8.04, -0.46, 14.21], [-10.05, -6.16, 14.8], [-8.04, -9.83, 14.95], [-8.04, -2.9, 15.49], [-8.04, -12.61, 16.06], [-8.04, -5.69, 16.59], [-10.05, -9.36, 16.74], [-10.05, -2.17, 17.34], [-10.05, -11.69, 17.98], [-8.04, -8.46, 19.25], [-10.05, -5.09, 19.89], [-8.04, -10.79, 20.48], [-8.04, -1.57, 20.63], [-10.05, -7.53, 21.17], [-8.04, -4.36, 21.74], [-10.05, -10.32, 22.27], [-10.05, -1.1, 22.42], [-8.04, -6.8, 23.02], [-10.05, -3.43, 23.66], [-8.08, -0.32, 25.1], [-8.15, -9.8, 25.59], [-8.07, -2.59, 26.44], [-9.92, -6.27, 26.06], [-8.04, -12.17, 26.99], [-10.08, -8.93, 27.25], [-10.07, -2.13, 28.2], [-8.04, -5.72, 27.93], [-10.16, -11.4, 28.77], [-7.92, -8.0, 29.24], [-6.03, -12.17, 7.92], [-4.02, -8.79, 8.48], [-4.01, -1.55, 9.22], [-6.04, -5.15, 9.18], [-4.02, -11.18, 9.76], [-6.04, -8.05, 10.36], [-6.02, -1.14, 10.96], [-4.02, -4.76, 10.96], [-6.03, -10.43, 11.65], [-4.02, -7.06, 12.24], [-6.03, -3.83, 13.56], [-4.02, -0.46, 14.21], [-6.03, -6.16, 14.8], [-4.02, -9.83, 14.95], [-4.02, -2.9, 15.49], [-4.02, -12.61, 16.06], [-4.02, -5.69, 16.59], [-6.03, -9.36, 16.74], [-6.03, -2.17, 17.34], [-6.03, -11.69, 17.98], [-4.02, -8.46, 19.25], [-6.03, -5.09, 19.89], [-4.02, -10.79, 20.48], [-4.02, -1.57, 20.63], [-6.03, -7.53, 21.17], [-4.02, -4.36, 21.74], [-6.03, -10.32, 22.27], [-6.03, -1.1, 22.42], [-4.02, -6.8, 23.02], [-6.03, -3.43, 23.66], [-4.05, -0.23, 25.08], [-3.93, -9.76, 25.49], [-4.0, -2.53, 26.39], [-6.03, -6.1, 26.19], [-3.94, -12.13, 26.81], [-6.02, -8.92, 27.41], [-5.98, -2.12, 28.2], [-3.95, -5.6, 27.82], [-6.04, -11.33, 28.69], [-4.05, -7.86, 29.18], [-2.0, -12.17, 7.92], [-12.06, -8.79, 8.48], [-12.05, -1.55, 9.22], [-2.02, -5.15, 9.18], [-12.07, -11.18, 9.76], [-2.01, -8.05, 10.36], [-2.0, -1.14, 10.96], [-12.06, -4.76, 10.96], [-2.0, -10.43, 11.65], [-12.06, -7.06, 12.24], [-2.01, -3.83, 13.56], [-12.06, -0.46, 14.21], [-2.01, -6.16, 14.8], [-12.06, -9.83, 14.95], [-12.06, -2.9, 15.49], [-12.06, -12.61, 16.06], [-12.06, -5.69, 16.59], [-2.01, -9.36, 16.74], [-2.01, -2.17, 17.34], [-2.01, -11.69, 17.98], [-12.06, -8.46, 19.25], [-2.01, -5.09, 19.89], [-12.06, -10.79, 20.48], [-12.06, -1.57, 20.63], [-2.01, -7.53, 21.17], [-12.06, -4.36, 21.74], [-2.01, -10.32, 22.27], [-2.01, -1.1, 22.42], [-12.06, -6.8, 23.02], [-2.01, -3.43, 23.66], [-0.04, -0.26, 25.0], [-12.05, -9.74, 25.55], [-12.04, -2.56, 26.36], [-2.03, -6.1, 26.01], [-11.99, -12.14, 26.91], [-2.05, -8.9, 27.36], [-1.94, -2.14, 28.17], [-11.99, -5.46, 27.55], [-2.02, -11.22, 28.75], [-12.25, -7.36, 29.39], [-7.9, -2.35, 52.56], [-10.91, -12.85, 51.98], [-6.29, -0.45, 49.78], [-7.95, -2.36, 47.67], [-10.95, -12.87, 46.87], [-7.93, -2.36, 44.97], [-10.93, -12.87, 44.17], [-6.31, -0.46, 42.05], [-7.95, -2.36, 39.92], [-10.95, -12.87, 39.12], [-7.93, -2.36, 37.23], [-10.93, -12.87, 36.42], [-6.33, -0.47, 34.24], [-7.99, -2.34, 32.01], [-10.98, -12.82, 31.37], [-8.57, -6.64, 52.56], [-9.57, -4.26, 51.98], [-6.96, -4.75, 49.78], [-8.62, -6.66, 47.67], [-9.61, -4.28, 46.87], [-8.6, -6.65, 44.97], [-9.59, -4.28, 44.17], [-6.98, -4.75, 42.05], [-8.62, -6.66, 39.92], [-9.61, -4.28, 39.12], [-8.6, -6.65, 37.23], [-9.59, -4.28, 36.42], [-6.98, -4.71, 34.24], [-8.72, -6.58, 32.31], [-9.69, -4.26, 31.43], [-12.14, -3.78, 52.56], [-1.08, -1.4, 51.98], [-10.54, -1.88, 49.78], [-12.19, -3.8, 47.67], [-1.12, -1.42, 46.87], [-12.17, -3.79, 44.97], [-1.1, -1.41, 44.17], [-10.56, -1.89, 42.05], [-12.19, -3.8, 39.92], [-1.12, -1.42, 39.12], [-12.17, -3.79, 37.23], [-1.1, -1.41, 36.42], [-10.57, -1.92, 34.26], [-12.26, -3.83, 32.08], [-1.18, -1.46, 31.36], [-9.24, -10.93, 52.56], [-10.24, -8.56, 51.98], [-7.63, -9.04, 49.78], [-9.29, -10.95, 47.67], [-10.28, -8.58, 46.87], [-9.27, -10.95, 44.97], [-10.26, -8.57, 44.17], [-7.65, -9.05, 42.05], [-9.29, -10.95, 39.92], [-10.28, -8.58, 39.12], [-9.27, -10.95, 37.23], [-10.26, -8.57, 36.42], [-7.67, -9.02, 34.31], [-9.31, -10.91, 32.24], [-10.31, -8.53, 31.44], [-12.81, -8.07, 52.56], [-1.75, -5.7, 51.98], [-11.21, -6.18, 49.78], [-12.86, -8.09, 47.67], [-1.79, -5.72, 46.87], [-12.84, -8.08, 44.97], [-1.77, -5.71, 44.17], [-11.23, -6.18, 42.05], [-12.86, -8.09, 39.92], [-1.79, -5.72, 39.12], [-12.84, -8.08, 37.23], [-1.77, -5.71, 36.42], [-11.28, -6.18, 34.31], [-12.95, -8.2, 32.33], [-1.81, -5.79, 31.36], [-4.32, -5.21, 52.56], [-5.32, -2.83, 51.98], [-2.72, -3.32, 49.78], [-4.37, -5.23, 47.67], [-5.36, -2.85, 46.87], [-4.35, -5.22, 44.97], [-5.34, -2.84, 44.17], [-2.74, -3.32, 42.05], [-4.37, -5.23, 39.92], [-5.36, -2.85, 39.12], [-4.35, -5.22, 37.23], [-5.34, -2.84, 36.42], [-2.76, -3.33, 34.23], [-4.41, -5.21, 32.07], [-5.41, -2.85, 31.28], [-13.49, -12.37, 52.56], [-2.42, -9.99, 51.98], [-11.88, -10.47, 49.78], [-13.53, -12.39, 47.67], [-2.46, -10.01, 46.87], [-13.51, -12.38, 44.97], [-2.44, -10.0, 44.17], [-11.9, -10.48, 42.05], [-13.53, -12.39, 39.92], [-2.46, -10.01, 39.12], [-13.51, -12.38, 37.23], [-2.44, -10.0, 36.42], [-11.91, -10.53, 34.3], [-13.56, -12.47, 32.2], [-2.53, -10.11, 31.46], [-5.0, -9.5, 52.56], [-5.99, -7.13, 51.98], [-3.39, -7.61, 49.78], [-5.04, -9.52, 47.67], [-6.03, -7.15, 46.87], [-5.02, -9.51, 44.97], [-6.02, -7.14, 44.17], [-3.41, -7.62, 42.05], [-5.04, -9.52, 39.92], [-6.03, -7.15, 39.12], [-5.02, -9.51, 37.23], [-6.02, -7.14, 36.42], [-3.45, -7.6, 34.29], [-5.09, -9.54, 32.27], [-6.08, -7.15, 31.43], [-3.65, -0.91, 52.56], [-6.66, -11.42, 51.98], [-4.06, -11.91, 49.78], [-3.7, -0.93, 47.67], [-6.7, -11.44, 46.87], [-3.68, -0.92, 44.97], [-6.69, -11.43, 44.17], [-4.08, -11.91, 42.05], [-3.7, -0.93, 39.92], [-6.7, -11.44, 39.12], [-3.68, -0.92, 37.23], [-6.69, -11.43, 36.42], [-4.1, -11.94, 34.28], [-3.75, -0.96, 32.1], [-6.75, -11.43, 31.48]], "relaxed_positions_A": [[-10.05, -12.17, 7.92], [-8.04, -8.79, 8.48], [-8.03, -1.55, 9.22], [-10.06, -5.15, 9.18], [-8.04, -11.18, 9.76], [-10.06, -8.05, 10.36], [-10.04, -1.14, 10.96], [-8.04, -4.76, 10.96], [-10.05, -10.43, 11.65], [-8.04, -7.06, 12.24], [-10.05, -3.83, 13.56], [-8.04, -0.46, 14.21], [-10.05, -6.16, 14.8], [-8.04, -9.83, 14.95], [-8.04, -2.9, 15.49], [-8.04, -12.61, 16.06], [-8.04, -5.69, 16.59], [-10.05, -9.36, 16.74], [-10.05, -2.17, 17.34], [-10.05, -11.69, 17.98], [-8.04, -8.46, 19.25], [-10.05, -5.09, 19.89], [-8.04, -10.79, 20.48], [-8.04, -1.57, 20.63], [-10.05, -7.53, 21.17], [-8.04, -4.36, 21.74], [-10.05, -10.32, 22.27], [-10.05, -1.1, 22.42], [-8.04, -6.8, 23.02], [-10.05, -3.43, 23.66], [-8.06, -0.31, 25.02], [-8.14, -9.77, 25.6], [-8.03, -2.59, 26.34], [-10.0, -6.25, 26.1], [-8.03, -12.19, 26.98], [-10.09, -9.01, 27.28], [-10.05, -2.19, 28.12], [-8.06, -5.77, 27.95], [-10.11, -11.45, 28.71], [-7.97, -8.05, 29.25], [-6.03, -12.17, 7.92], [-4.02, -8.79, 8.48], [-4.01, -1.55, 9.22], [-6.04, -5.15, 9.18], [-4.02, -11.18, 9.76], [-6.04, -8.05, 10.36], [-6.02, -1.14, 10.96], [-4.02, -4.76, 10.96], [-6.03, -10.43, 11.65], [-4.02, -7.06, 12.24], [-6.03, -3.83, 13.56], [-4.02, -0.46, 14.21], [-6.03, -6.16, 14.8], [-4.02, -9.83, 14.95], [-4.02, -2.9, 15.49], [-4.02, -12.61, 16.06], [-4.02, -5.69, 16.59], [-6.03, -9.36, 16.74], [-6.03, -2.17, 17.34], [-6.03, -11.69, 17.98], [-4.02, -8.46, 19.25], [-6.03, -5.09, 19.89], [-4.02, -10.79, 20.48], [-4.02, -1.57, 20.63], [-6.03, -7.53, 21.17], [-4.02, -4.36, 21.74], [-6.03, -10.32, 22.27], [-6.03, -1.1, 22.42], [-4.02, -6.8, 23.02], [-6.03, -3.43, 23.66], [-4.04, -0.22, 24.98], [-3.95, -9.7, 25.52], [-3.98, -2.51, 26.28], [-6.04, -6.21, 26.19], [-3.82, -12.19, 26.61], [-6.02, -9.02, 27.47], [-5.97, -2.03, 28.12], [-3.97, -5.69, 27.84], [-6.02, -11.42, 28.71], [-4.07, -7.95, 29.26], [-2.0, -12.17, 7.92], [-12.06, -8.79, 8.48], [-12.05, -1.55, 9.22], [-2.02, -5.15, 9.18], [-12.07, -11.18, 9.76], [-2.01, -8.05, 10.36], [-2.0, -1.14, 10.96], [-12.06, -4.76, 10.96], [-2.0, -10.43, 11.65], [-12.06, -7.06, 12.24], [-2.01, -3.83, 13.56], [-12.06, -0.46, 14.21], [-2.01, -6.16, 14.8], [-12.06, -9.83, 14.95], [-12.06, -2.9, 15.49], [-12.06, -12.61, 16.06], [-12.06, -5.69, 16.59], [-2.01, -9.36, 16.74], [-2.01, -2.17, 17.34], [-2.01, -11.69, 17.98], [-12.06, -8.46, 19.25], [-2.01, -5.09, 19.89], [-12.06, -10.79, 20.48], [-12.06, -1.57, 20.63], [-2.01, -7.53, 21.17], [-12.06, -4.36, 21.74], [-2.01, -10.32, 22.27], [-2.01, -1.1, 22.42], [-12.06, -6.8, 23.02], [-2.01, -3.43, 23.66], [0.01, -0.17, 24.88], [-12.08, -9.77, 25.58], [-12.01, -2.86, 26.37], [-2.03, -6.17, 26.03], [-12.03, -12.21, 26.8], [-2.05, -8.98, 27.42], [-1.93, -2.13, 28.06], [-12.04, -5.23, 27.5], [-2.03, -11.37, 28.7], [-12.32, -7.57, 29.69], [-7.89, -2.3, 52.55], [-10.9, -12.81, 51.97], [-6.29, -0.41, 49.77], [-7.94, -2.32, 47.66], [-10.94, -12.83, 46.86], [-7.92, -2.32, 44.96], [-10.92, -12.82, 44.16], [-6.3, -0.42, 42.04], [-7.94, -2.32, 39.91], [-10.94, -12.83, 39.11], [-7.92, -2.32, 37.22], [-10.92, -12.82, 36.42], [-6.32, -0.44, 34.26], [-7.98, -2.31, 31.98], [-10.98, -12.8, 31.41], [-8.56, -6.6, 52.55], [-9.56, -4.22, 51.97], [-6.96, -4.71, 49.77], [-8.61, -6.62, 47.66], [-9.6, -4.24, 46.86], [-8.59, -6.61, 44.96], [-9.58, -4.24, 44.16], [-6.97, -4.71, 42.04], [-8.61, -6.62, 39.91], [-9.6, -4.24, 39.11], [-8.59, -6.61, 37.22], [-9.58, -4.24, 36.42], [-6.97, -4.67, 34.27], [-8.7, -6.54, 32.34], [-9.67, -4.24, 31.43], [-12.14, -3.74, 52.55], [-1.07, -1.36, 51.97], [-10.53, -1.84, 49.77], [-12.18, -3.76, 47.66], [-1.11, -1.38, 46.86], [-12.16, -3.75, 44.96], [-1.09, -1.37, 44.16], [-10.55, -1.85, 42.04], [-12.18, -3.76, 39.91], [-1.11, -1.38, 39.11], [-12.16, -3.75, 37.22], [-1.09, -1.37, 36.42], [-10.56, -1.89, 34.27], [-12.24, -3.79, 32.06], [-1.17, -1.42, 31.4], [-9.23, -10.89, 52.55], [-10.23, -8.52, 51.97], [-7.63, -9.0, 49.77], [-9.28, -10.91, 47.66], [-10.27, -8.54, 46.86], [-9.26, -10.9, 44.96], [-10.25, -8.53, 44.16], [-7.64, -9.01, 42.04], [-9.28, -10.91, 39.91], [-10.27, -8.54, 39.11], [-9.26, -10.9, 37.22], [-10.25, -8.53, 36.42], [-7.67, -9.0, 34.34], [-9.33, -10.9, 32.25], [-10.18, -8.52, 31.46], [-12.81, -8.03, 52.55], [-1.74, -5.66, 51.97], [-11.2, -6.14, 49.77], [-12.85, -8.05, 47.66], [-1.78, -5.67, 46.86], [-12.83, -8.04, 44.96], [-1.76, -5.67, 44.16], [-11.22, -6.14, 42.04], [-12.85, -8.05, 39.91], [-1.78, -5.67, 39.11], [-12.83, -8.04, 37.22], [-1.76, -5.67, 36.42], [-11.25, -6.13, 34.32], [-12.97, -8.17, 32.21], [-1.86, -5.66, 31.36], [-4.32, -5.17, 52.55], [-5.32, -2.79, 51.97], [-2.71, -3.28, 49.77], [-4.36, -5.19, 47.66], [-5.36, -2.81, 46.86], [-4.34, -5.18, 44.96], [-5.34, -2.8, 44.16], [-2.73, -3.28, 42.04], [-4.36, -5.19, 39.91], [-5.36, -2.81, 39.11], [-4.34, -5.18, 37.22], [-5.34, -2.8, 36.42], [-2.75, -3.29, 34.25], [-4.42, -5.19, 32.04], [-5.41, -2.82, 31.33], [-13.48, -12.32, 52.55], [-2.41, -9.95, 51.97], [-11.87, -10.43, 49.77], [-13.52, -12.34, 47.66], [-2.45, -9.97, 46.86], [-13.5, -12.34, 44.96], [-2.43, -9.96, 44.16], [-11.89, -10.44, 42.04], [-13.52, -12.34, 39.91], [-2.45, -9.97, 39.11], [-13.5, -12.34, 37.22], [-2.43, -9.96, 36.42], [-11.89, -10.51, 34.33], [-13.56, -12.43, 32.2], [-2.59, -10.14, 31.44], [-4.99, -9.46, 52.55], [-5.99, -7.09, 51.97], [-3.38, -7.57, 49.77], [-5.03, -9.48, 47.66], [-6.03, -7.11, 46.86], [-5.01, -9.47, 44.96], [-6.01, -7.1, 44.16], [-3.4, -7.57, 42.04], [-5.03, -9.48, 39.91], [-6.03, -7.11, 39.11], [-5.01, -9.47, 37.22], [-6.01, -7.1, 36.42], [-3.48, -7.56, 34.3], [-5.1, -9.52, 32.24], [-6.13, -7.12, 31.46], [-3.65, -0.87, 52.55], [-6.66, -11.38, 51.97], [-4.05, -11.86, 49.77], [-3.69, -0.89, 47.66], [-6.7, -11.4, 46.86], [-3.67, -0.88, 44.96], [-6.68, -11.39, 44.16], [-4.07, -11.87, 42.04], [-3.69, -0.89, 39.91], [-6.7, -11.4, 39.11], [-3.67, -0.88, 37.22], [-6.68, -11.39, 36.42], [-4.1, -11.92, 34.3], [-3.74, -0.93, 32.06], [-6.78, -11.41, 31.48]], "largest_force_eV_per_A": 0.048}, "run_times": ["structure search with the learned potential PET-MAD and D3 (255 atoms): 410 s on 16 vCPUs (AMD EPYC).", "r²SCAN+rVV10 potentials and edges of a bulk crystal in our DFT code, 2 runs (5 to 10 atoms): 4 to 6 s each on 16 vCPUs (AMD EPYC).", "HSE06 band edges of a bulk crystal in our DFT code, 2 runs (5 to 10 atoms): 6 to 19 s each on 16 vCPUs (AMD EPYC).", "r²SCAN+rVV10 relaxation of a slab in our DFT code (255 atoms): 837 s on 60 vCPUs (Intel Xeon).", "r²SCAN+rVV10 single point of a slab in our DFT code (255 atoms): 448 s on 60 vCPUs (Intel Xeon).", "r²SCAN+rVV10 relaxation of a slab in our DFT code, 2 runs (120 to 135 atoms): 172 to 455 s each on 16 vCPUs (AMD EPYC).", "r²SCAN+rVV10 single point of a slab in our DFT code, 2 runs (120 to 135 atoms): 157 to 282 s each on 16 vCPUs (AMD EPYC, Intel Xeon).", "r²SCAN+rVV10 relaxation of a slab in our DFT code, with no result as it stopped with an error, 2 runs: 576 to 766 s each on 16 vCPUs (AMD EPYC, Intel Xeon).", "r²SCAN+rVV10 single point of a slab in our DFT code, with no result as it stopped with an error, 2 runs: 466 to 481 s each on 16 vCPUs (Intel Xeon)."]}